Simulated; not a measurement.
{"title": "Ordered monolayers of R–C≡CH (R = 1H,1H,2H,2H-perfluorodecyl) on bare Cu(111)", "method": "Plane-wave PAW DFT in VASP 6.6.1, at 0 K with no vibrations. rev-vdW-DF2 relaxed the structures, and r²SCAN+rVV10, optB88-vdW and BEEF-vdW are single points on those. The three vdW-DFs use VASP's recommended PAW datasets at 500 eV, and r²SCAN+rVV10 harder ones at 600 eV. The single points have real-space projectors, a dipole correction and on a metal a finer mesh of k-points than the relaxations. Smearing is Gaussian, of 0.15 eV on a metal and otherwise 0.03, and energies are extrapolated to none. At each density, rigid molecules with extended chains were packed from random starts, the learned potential PET-MAD-S with D3 relaxed and varied the best of those, and DFT relaxed the lowest few. The free molecule is the lowest of up to four conformers, with its chain extended.", "known_errors": "This kind of calculation missed our marks against measured monolayers, each of which was compared at its measured density, or else at the one with the lowest energy per molecule. For 33 layers the change of work function was off by 0.5 to 0.6 eV (69 to 87%, by the functional), mostly too negative, which is about as poor as guessing one value. Only 8 of those were measured from a clean face, and there rev-vdW-DF2 was off by 0.4 eV (56%). The tilts of 22 were off by 23° (109%), mostly too large. The thicknesses of 13 were off by 18%, and the densities of 18 by 19%, both mostly too small. The energies are unchecked. A second, harder search of 55 random layers found a packing over 0.1 eV lower for 3 of them, by up to 0.3 eV (16%). It moved their changes of work function, which depend strongly on the packing, by about 0.14 eV (12%) on average, and by up to 1.6 eV. Finer k-points moved 16 layers' energies by at most 0.02 eV (0.3% on average). The layer is a perfect crystal with at most three molecules in its cell, on a flat face. So small a cell can space the heads unevenly, which overstates a layer's crowding. A real layer has disordered chains, domains and pinholes, and may rebuild the face, as thiolates do on Cu, Ag and Au by binding adatoms. The search started from the stated form of the head, with acidic protons free to move, so another form may be lower. No barrier to forming the layer, or to its falling apart, was calculated. The energies leave out the entropy that a gas loses on binding, and any solvent, so they don't by themselves say which density forms. ", "face": {"name": "bare Cu(111)", "made": "The slab was cut from the bulk crystal, with 4 atomic layers. The lowest 2 are held at the bulk's places. It keeps the lattice constants of r²SCAN+rVV10, and was relaxed again in each layer's own cell."}, "molecule": {"formula": "C₁₂H₅F₁₇", "smiles": "C#CCCC(F)(F)C(F)(F)C(F)(F)C(F)(F)C(F)(F)C(F)(F)C(F)(F)C(F)(F)F", "R": "1H,1H,2H,2H-perfluorodecyl"}, "equation": "R–C≡CH → RCC* + ½ H₂", "notation": "* marks what is on the face, and a negative energy is downhill from the clean face and the gas. A tilt is from the face's normal, and the thickness runs from the clean face's highest atom to each molecule's highest, both other than H, and is averaged over the cell's molecules. The change of work function is that of the vacuum level over the face, against that under the slab.", "layers": [{"molecules_per_nm²": 3.64, "area_per_molecule_Å²": 27.4, "molecules_in_the_cell": 2, "k_points": "4×8", "energy_of_the_equation_per_molecule_eV": {"rev-vdW-DF2": -1.3, "r²SCAN+rVV10": -1.83, "optB88-vdW": -1.77, "BEEF-vdW": -1.06}, "energy_per_area_in_rev-vdW-DF2_eV_per_nm²": -4.7, "change_of_work_function_eV": {"rev-vdW-DF2": -0.11, "r²SCAN+rVV10": -0.16, "optB88-vdW": -0.06, "BEEF-vdW": 0.03}, "work_function_of_the_clean_slab_eV": {"rev-vdW-DF2": 5.05, "r²SCAN+rVV10": 4.93, "optB88-vdW": 5.06, "BEEF-vdW": 4.97}, "tilt_of_each_tail_degrees": [31, 32], "thickness_Å": 14.0, "gauche_bonds_within_the_cell's_tails": 0, "each_molecule's_bonds_to_the_face_Å": ["C–Cu 1.89, C–Cu 2.11, C–Cu 2.12, C–Cu 2.33, C–Cu 2.34", "C–Cu 2.02, C–Cu 2.03, C–Cu 2.10, C–Cu 2.31"], "packings_relaxed_with_the_potential": 80, "DFT's_other_packings_above_it_eV_per_molecule": [0.03, 0.04]}, {"molecules_per_nm²": 3.04, "area_per_molecule_Å²": 32.9, "molecules_in_the_cell": 1, "k_points": "6×8", "energy_of_the_equation_per_molecule_eV": {"rev-vdW-DF2": -1.31, "r²SCAN+rVV10": -1.84, "optB88-vdW": -1.76, "BEEF-vdW": -1.01}, "energy_per_area_in_rev-vdW-DF2_eV_per_nm²": -4.0, "change_of_work_function_eV": {"rev-vdW-DF2": -0.42, "r²SCAN+rVV10": -0.47, "optB88-vdW": -0.38, "BEEF-vdW": -0.31}, "work_function_of_the_clean_slab_eV": {"rev-vdW-DF2": 5.06, "r²SCAN+rVV10": 4.94, "optB88-vdW": 5.06, "BEEF-vdW": 4.98}, "tilt_of_each_tail_degrees": [45], "thickness_Å": 12.1, "gauche_bonds_within_the_cell's_tails": 0, "each_molecule's_bonds_to_the_face_Å": ["C–Cu 1.91, C–Cu 2.12, C–Cu 2.14, C–Cu 2.38, C–Cu 2.40"], "packings_relaxed_with_the_potential": 63, "DFT's_other_packings_above_it_eV_per_molecule": [0.01, 0.04]}, {"molecules_per_nm²": 2.6, "area_per_molecule_Å²": 38.4, "molecules_in_the_cell": 1, "k_points": "7×7", "energy_of_the_equation_per_molecule_eV": {"rev-vdW-DF2": -1.26, "r²SCAN+rVV10": -1.65, "optB88-vdW": -1.63, "BEEF-vdW": -1.05}, "energy_per_area_in_rev-vdW-DF2_eV_per_nm²": -3.3, "change_of_work_function_eV": {"rev-vdW-DF2": -0.16, "r²SCAN+rVV10": -0.21, "optB88-vdW": -0.15, "BEEF-vdW": -0.04}, "work_function_of_the_clean_slab_eV": {"rev-vdW-DF2": 5.08, "r²SCAN+rVV10": 4.97, "optB88-vdW": 5.09, "BEEF-vdW": 4.99}, "tilt_of_each_tail_degrees": [49], "thickness_Å": 11.7, "gauche_bonds_within_the_cell's_tails": 0, "each_molecule's_bonds_to_the_face_Å": ["C–Cu 1.94, C–Cu 2.07, C–Cu 2.09, C–Cu 2.33"], "packings_relaxed_with_the_potential": 56, "DFT's_other_packings_above_it_eV_per_molecule": [0.01, 0.04]}], "between_the_densities": {"molecules_per_nm²_with_the_lowest_energy_per_molecule": {"rev-vdW-DF2": 3.04, "r²SCAN+rVV10": 3.04, "optB88-vdW": 3.64, "BEEF-vdW": 3.64}, "one_density_is_within_0.05_eV_of_the_lowest_in_every_method": true, "energy_of_each_added_molecule_eV": {"from 2.60 to 3.04 per nm²": {"rev-vdW-DF2": -1.6, "r²SCAN+rVV10": -2.9, "optB88-vdW": -2.5, "BEEF-vdW": -0.8}, "from 3.04 to 3.64 per nm²": {"rev-vdW-DF2": -1.2, "r²SCAN+rVV10": -1.8, "optB88-vdW": -1.8, "BEEF-vdW": -1.3}}, "note": "An added molecule's energy is a small difference between two layers, which magnifies their errors several times."}, "structure_of_one_layer": {"molecules_per_nm²": 3.04, "cell_Å": [[5.035, 4.36, 0.0], [-2.518, 4.36, 0.0], [0.0, 0.0, 42.0]], "atoms_Å": ["Cu 0.00 1.45 1.00 held", "Cu -1.26 5.09 3.06 held", "Cu -0.02 4.36 5.15", "Cu 1.25 3.64 7.19", "Cu 1.26 3.63 1.00 held", "Cu 2.52 2.91 3.06 held", "Cu 1.26 6.54 5.13", "Cu 2.51 5.79 7.27", "Cu 2.52 5.81 1.00 held", "Cu 3.78 5.09 3.06 held", "Cu 5.03 4.35 5.14", "Cu -1.22 3.67 7.28", "Cu -1.26 3.63 1.00 held", "Cu 0.00 2.91 3.06 held", "Cu 1.26 2.19 5.11", "Cu -0.01 5.82 7.19", "Cu 0.00 5.81 1.00 held", "Cu 1.26 5.09 3.06 held", "Cu 2.54 4.37 5.19", "Cu 3.73 3.66 7.29", "Cu 3.78 3.63 1.00 held", "Cu 2.52 7.27 3.06 held", "Cu 3.76 6.54 5.14", "Cu 0.03 1.48 7.13", "C 2.34 7.36 8.68", "C 3.31 6.79 9.27", "C 4.32 6.35 10.23", "C 4.94 7.57 10.94", "C 6.20 7.18 11.69", "F 6.01 6.00 12.39", "F 7.24 6.94 10.80", "C 6.64 8.27 12.70", "F 5.61 8.40 13.60", "F 6.76 9.45 12.00", "C 7.97 8.03 13.49", "F 7.89 6.82 14.10", "F 9.01 8.02 12.60", "C 8.27 9.12 14.59", "F 8.41 10.32 13.95", "F 7.22 9.19 15.45", "C 9.56 8.85 15.45", "F 10.63 8.76 14.61", "F 9.40 7.66 16.10", "C 9.87 9.96 16.52", "F 9.99 11.16 15.89", "F 8.82 10.01 17.40", "C 11.18 9.72 17.35", "F 11.09 8.52 18.00", "F 12.24 9.70 16.50", "C 11.48 10.81 18.44", "F 11.62 12.03 17.88", "F 10.50 10.85 19.37", "F 12.64 10.47 19.05", "H 5.11 5.78 9.70", "H 3.87 5.66 10.96", "H 5.22 8.34 10.20", "H 4.22 8.01 11.64"]}, "run_times": ["rev-vdW-DF2 relaxation of a molecule in VASP, with the learned potential PET-MAD-S choosing the steps (34 atoms): 715 s on 32 vCPUs (AMD EPYC).", "single points of a molecule in VASP, in rev-vdW-DF2, optB88-vdW, BEEF-vdW (34 atoms): 3,075 s on 32 vCPUs (AMD EPYC).", "single points of a molecule in VASP, in r²SCAN+rVV10 (34 atoms): 609 s on 32 vCPUs (AMD EPYC).", "single points of a molecule in VASP, in rev-vdW-DF2, optB88-vdW (34 atoms): 1,267 s on 32 vCPUs (AMD EPYC).", "rev-vdW-DF2 relaxation of a molecule in VASP, with the learned potential PET-MAD-S choosing the steps (2 atoms): 160 s on 8 vCPUs (AMD EPYC).", "single points of a molecule in VASP, in rev-vdW-DF2, optB88-vdW, BEEF-vdW (2 atoms): 206 s on 8 vCPUs (AMD EPYC).", "single points of a molecule in VASP, in r²SCAN+rVV10 (2 atoms): 183 s on 8 vCPUs (AMD EPYC).", "search over packings with the learned potential PET-MAD-S and D3 (106 atoms): 761 s on 32 vCPUs (AMD EPYC).", "rev-vdW-DF2 relaxation in VASP, with the learned potential PET-MAD-S choosing the steps, 10 runs (57 to 106 atoms): 2,837 to 8,582 s each on 32 vCPUs (AMD EPYC, Intel Xeon).", "rev-vdW-DF2 relaxation in VASP, with the learned potential PET-MAD-S choosing the steps, 6 runs (24 to 40 atoms): 1,071 to 2,862 s each on 16 vCPUs (AMD EPYC).", "single points in VASP, in rev-vdW-DF2, optB88-vdW, BEEF-vdW, 3 runs (57 to 106 atoms): 1,790 to 6,291 s each on 32 vCPUs (AMD EPYC, Intel Xeon).", "single points in VASP, in r²SCAN+rVV10, 6 runs (24 to 106 atoms): 1,350 to 7,603 s each on 32 vCPUs (AMD EPYC, Intel Xeon).", "single points in VASP, in rev-vdW-DF2, with spin, 3 runs (57 to 106 atoms): 726 to 1,877 s each on 32 vCPUs (AMD EPYC).", "single points in VASP, in rev-vdW-DF2, optB88-vdW, BEEF-vdW, 3 runs (24 to 40 atoms): 1,524 to 4,590 s each on 16 vCPUs (AMD EPYC).", "search over packings with the learned potential PET-MAD-S and D3, 2 runs (57 to 61 atoms): 209 to 241 s each on 16 vCPUs (Intel Xeon)."]}